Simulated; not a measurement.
{"material": "I-4 Cu₂ZnSnS₄(100) on I4₁/a CaMoO₄(001)", "family": "junctions of semiconductors and insulators", "design": {"substrate": "CaMoO4", "film": "Cu2ZnSnS4", "fit": 1}, "method": "One abrupt interface between two stoichiometric slabs in vacuum, at 0 K, with the film strained to the substrate. Indices are on the axes of each space group's standard setting. Each crystal was relaxed beforehand in r²SCAN+rVV10 in VASP. The learned potential PET-MAD ranked its faces and endings, and with D3 chose the arrangement, and but for magnetic metals and some other magnets set the film's thinning and inner displacements and each slab's far face, which DFT holds as they are. r²SCAN+rVV10 in our DFT code (PAW, 480 eV, dipole correction) relaxed up to 6 Å on each side of the interface, and the same atoms of each slab alone, for up to three pairs of endings. The values are those of the pair with the highest work of separation less the cost of its two cuts, which is the potential's less what the bare slabs gain in DFT. Band edges are those of the unstrained bulk crystals in HSE06, plus any spin–orbit shift from r²SCAN in VASP, lined up by the atoms' potentials in each slab's middle, and followed to the interface along any field there.", "check_against_measurements": {"summary": "The valence offsets were compared with published measurements on 103 pairs, whatever face was measured, and the conduction offsets on 40, many of them derived from measured gaps. They were 0.91 and 0.93 eV off (root mean square). Half of the valence offsets were within 0.38 eV, but 19 missed by over 1 eV, and the worst by 3.9 eV. Sorted afterwards, those with a face that is said to be made neutral by a partly filled plane, or with a warning of a field, did no better than predicting no change, and those with a gap of over 6 eV were about 1.2 eV off. The work and the dipole are unchecked. About a fifth of the library was added after this comparison: most of its magnets, ordered alloys and semimetals, every crystal of over 24 atoms, and those with Pr, Nd or a noble gas.", "properties": {"valence offset": {"bar": "missed, with a mean error in a change of 0.92 eV, against a bar of 0.35 and 1.76 for predicting no change", "least_change_taken_as_resolved": "0.95 eV"}, "conduction offset": {"bar": "missed, with a mean error in a change of 0.70 eV, against a bar of 0.35 and 1.42 for predicting no change", "least_change_taken_as_resolved": "0.95 eV"}}}, "warnings": ["Nothing tests how far the two crystals would react in time, or whether this interface could be grown. Other faces, endings or oxygen contents can give very different values."], "caution": "Some of these results are doubtful; see the notes after them.", "substrate": {"formula": "CaMoO4", "space_group": "I4_1/a", "lattice_lengths_A": [5.209, 5.209, 11.305], "face": "(001)", "cells_in_the_ending": 1, "outer_planes_before_relaxing": "O₂, CaMo at 1.0 Å, O₂ at 1.9 Å, O₂ at 2.8 Å", "on_the_relaxed_bare_face": "each element's outermost atom lies at a depth of 0.0 Å for O, 1.0 Å for Mo and 1.0 Å for Ca", "hse06_gap_eV": 4.82, "r2scan_rvv10_gap_without_spin_orbit_coupling_eV": 3.75, "spin_orbit_coupling_included": true, "bare_ionisation_energy_eV": 8.49, "bare_electron_affinity_eV": 3.67}, "film": {"formula": "Cu2ZnSnS4", "space_group": "I-4", "lattice_lengths_A": [5.396, 5.396, 10.769], "face": "(100)", "cells_in_the_ending": 1, "outer_planes_before_relaxing": "S₂, Cu₂ZnSn at 1.4 Å, S₄ at 2.8 Å (the cut goes through a plane of S₄, and leaves it partly filled, with S₂)", "on_the_relaxed_bare_face": "each element's outermost atom lies at a depth of 0.0 Å for S, 1.2 Å for Sn, 1.4 Å for Zn and 1.6 Å for Cu", "note": "The lattice lengths are the unstrained crystal's, and the bare levels the strained film's.", "hse06_gap_eV": 1.33, "r2scan_rvv10_gap_without_spin_orbit_coupling_eV": 0.49, "spin_orbit_coupling_included": true, "bare_ionisation_energy_eV": 5.63, "bare_electron_affinity_eV": 4.3}, "fit": "1 cell of Cu₂ZnSnS₄(100) on 2 of CaMoO₄(001), with [010] along [100], in 54.3 Å² and 156 atoms; the film is strained by −3.3% and −3.5% in the plane and +4.5% along its normal", "values": {"valence_offset_eV": 2.84, "conduction_offset_eV": -0.65, "work_of_separation_J_per_m2": 0.42, "shortest_distance_across_A": 2.86, "interface_dipole_eV": -0.01, "alignment": "straddling (type I), with the lower conduction edge in Cu₂ZnSnS₄ and the higher valence edge in Cu₂ZnSnS₄"}, "standard_errors": {"work_of_separation_J_per_m2": 0.01, "valence_offset_eV": 0.03, "conduction_offset_eV": 0.03, "interface_dipole_eV": 0.48, "shortest_distance_across_A": 0.46}, "definitions": {"valence_offset_eV": "The film's valence edge less the substrate's.", "conduction_offset_eV": "The film's conduction edge less the substrate's.", "work_of_separation_J_per_m2": "The energy to part the interface into two relaxed slabs, with the film still strained.", "shortest_distance_across_A": "The shortest distance between an atom of the substrate and one of the film.", "interface_dipole_eV": "How far joining raises the film's levels against the substrate's, from where a common vacuum level puts them.", "standard_errors": "Rough allowances for tied endings, a field in a slab, charge in r²SCAN's bands or a semimetal's gap on the k-mesh. They aren't statistical, and leave out the method's own error."}, "search": ["the learned potential PET-MAD, with D3's dispersion, relaxed 32 placings of 2 pairs of endings, and has a work of separation of 0.44 J/m² for this one", "CaMoO₄ ends, before relaxing and in one cell of its face, in O₂, CaMo at 1.0 Å, O₂ at 1.9 Å, O₂ at 2.8 Å", "Cu₂ZnSnS₄ ends, before relaxing and in one cell of its face, in S₂, Cu₂ZnSn at 1.4 Å, S₄ at 2.8 Å (the cut goes through a plane of S₄, and leaves it partly filled, with S₂)"], "other_endings": ["in the same DFT with Cu₂ZnSnS₄ ending in another arrangement of the same planes, which ranks 0.04 J/m² behind: valence offset +2.90 eV, conduction offset −0.59 eV, dipole +0.95 eV and work of separation 0.41 J/m², with a bare ionisation energy of 6.54 eV for Cu₂ZnSnS₄ and Cu–O nearest across (its joined cell's furthest atom, of S, moved 0.80 Å)", "another pair of endings ties with the first, in this ranking or in the potential's alone, so its values could have come first"], "bonding": "shortest distance across 2.86 Å (Sn–O, the film's atom first); contacts within 1.17 times their covalent radii and 0.7 Å of both atoms' shortest: S–Ca 3.7 per nm² at 2.86–2.91 Å", "structure": {"cell_A": [[5.209, 0.0, 0.0], [0.0, 10.418, 0.0], [0.0, 0.0, 60.48]], "symbols": "O O Ca Mo O O O O Ca Mo O O O O Ca Mo O O O O Ca Mo O O O O Ca Mo O O O O Ca Mo O O O O Ca Mo O O O O Ca Mo O O O O Ca Mo O O O O Ca Mo O O O O Ca Mo O O O O Ca Mo O O O O Ca Mo O O O O Ca Mo O O S S Cu Cu Zn Sn S S S S Cu Cu Zn Sn S S S S Cu Cu Zn Sn S S S S Cu Cu Zn Sn S S S S Cu Cu Zn Sn S S S S Cu Cu Zn Sn S S S S Cu Cu Zn Sn S S S S Cu Cu Zn Sn S S S S Cu Cu Zn Sn S S", "substrate_atoms": 84, "positions_from_the_learned_potential_A": [[0.88, 4.06, 7.44], [4.33, 1.16, 7.44], [2.6, 2.6, 8.46], [5.21, 0.0, 8.41], [3.92, 4.32, 9.31], [1.28, 0.89, 9.32], [1.26, 3.45, 10.25], [3.96, 1.76, 10.25], [2.6, 0.0, 11.19], [5.21, 2.6, 11.19], [4.41, 3.85, 12.16], [0.8, 1.36, 12.16], [3.4, 1.34, 13.07], [1.81, 3.87, 13.07], [0.0, 0.0, 14.04], [2.6, 2.6, 14.04], [1.34, 1.81, 15.01], [3.87, 3.4, 15.01], [3.87, 0.8, 15.9], [1.34, 4.41, 15.9], [0.0, 2.6, 16.87], [2.6, 0.0, 16.87], [1.81, 1.26, 17.84], [3.4, 3.95, 17.84], [0.8, 3.95, 18.73], [4.41, 1.26, 18.73], [2.6, 2.6, 19.69], [0.0, 0.0, 19.69], [3.95, 4.41, 20.66], [1.26, 0.8, 20.66], [1.28, 3.39, 21.62], [3.94, 1.8, 21.6], [2.57, 0.02, 22.54], [0.0, 2.59, 22.55], [4.41, 3.86, 23.52], [0.81, 1.35, 23.54], [3.45, 1.38, 24.52], [1.83, 3.96, 24.52], [5.12, 10.32, 25.22], [2.79, 2.76, 25.44], [1.68, 2.08, 26.62], [4.03, 3.64, 26.36], [0.88, 9.27, 7.44], [4.33, 6.37, 7.44], [2.6, 7.81, 8.46], [5.21, 5.21, 8.41], [3.92, 9.53, 9.31], [1.28, 6.1, 9.32], [1.26, 8.66, 10.25], [3.96, 6.97, 10.25], [2.6, 5.21, 11.19], [5.21, 7.81, 11.19], [4.41, 9.06, 12.16], [0.8, 6.57, 12.16], [3.4, 6.55, 13.07], [1.81, 9.08, 13.07], [0.0, 5.21, 14.04], [2.6, 7.81, 14.04], [1.34, 7.01, 15.01], [3.87, 8.61, 15.01], [3.87, 6.01, 15.9], [1.34, 9.62, 15.9], [0.0, 7.81, 16.87], [2.6, 5.21, 16.87], [1.81, 6.47, 17.84], [3.4, 9.16, 17.84], [0.8, 9.16, 18.73], [4.41, 6.47, 18.73], [2.6, 7.81, 19.69], [0.0, 5.21, 19.69], [3.95, 9.62, 20.66], [1.26, 6.01, 20.66], [1.25, 8.64, 21.56], [3.96, 7.0, 21.56], [2.62, 5.21, 22.52], [5.2, 7.83, 22.51], [4.32, 9.06, 23.45], [0.85, 6.58, 23.46], [3.47, 6.51, 24.41], [1.69, 9.07, 24.39], [0.05, 5.28, 25.23], [2.53, 7.76, 25.3], [1.39, 6.88, 26.31], [3.68, 8.6, 26.31], [0.62, 0.9, 52.92], [4.32, 9.83, 53.04], [2.83, 4.89, 51.0], [4.71, 8.45, 51.41], [2.53, 0.13, 51.6], [4.56, 2.92, 51.78], [3.99, 6.6, 50.36], [1.23, 9.21, 50.21], [1.16, 3.78, 50.21], [3.75, 1.34, 50.07], [5.15, 0.07, 48.85], [2.49, 2.65, 48.74], [5.2, 5.2, 48.85], [2.56, 7.85, 48.77], [1.26, 1.28, 47.43], [3.74, 4.03, 47.44], [3.96, 9.21, 47.35], [1.17, 6.48, 47.33], [2.53, 5.27, 45.98], [5.14, 7.85, 45.98], [2.53, 0.02, 45.98], [5.13, 2.65, 45.99], [3.89, 6.5, 44.63], [1.13, 9.21, 44.61], [1.32, 4.0, 44.54], [3.78, 1.29, 44.51], [5.13, 0.06, 43.16], [2.53, 2.64, 43.16], [5.14, 5.22, 43.16], [2.53, 7.86, 43.17], [1.28, 1.29, 41.82], [3.74, 4.0, 41.79], [3.92, 9.21, 41.72], [1.18, 6.5, 41.69], [2.53, 5.27, 40.34], [5.14, 7.85, 40.35], [2.53, 0.02, 40.34], [5.13, 2.65, 40.35], [3.89, 6.5, 39.0], [1.13, 9.21, 38.97], [1.32, 4.0, 38.9], [3.78, 1.29, 38.87], [5.13, 0.06, 37.53], [2.53, 2.64, 37.53], [5.14, 5.22, 37.52], [2.53, 7.86, 37.53], [1.28, 1.29, 36.18], [3.74, 4.0, 36.15], [3.92, 9.21, 36.08], [1.18, 6.5, 36.05], [2.53, 5.27, 34.71], [5.14, 7.85, 34.71], [2.53, 0.02, 34.71], [5.13, 2.65, 34.71], [3.88, 6.48, 33.36], [1.09, 9.23, 33.34], [1.3, 4.04, 33.27], [3.79, 1.29, 33.26], [5.16, 0.14, 31.82], [2.58, 2.69, 31.95], [5.03, 5.15, 31.83], [2.47, 7.83, 31.94], [1.31, 1.44, 30.6], [3.89, 3.77, 30.42], [3.82, 9.22, 30.55], [1.06, 6.55, 30.37], [2.26, 4.92, 29.64], [0.24, 8.31, 29.36], [2.59, 0.2, 29.19], [0.57, 3.02, 28.75], [0.81, 9.78, 27.87], [4.5, 0.85, 27.9]], "relaxed_positions_A": [[0.88, 4.06, 7.44], [4.33, 1.16, 7.44], [2.6, 2.6, 8.46], [5.21, 0.0, 8.41], [3.92, 4.32, 9.31], [1.28, 0.89, 9.32], [1.26, 3.45, 10.25], [3.96, 1.76, 10.25], [2.6, 0.0, 11.19], [5.21, 2.6, 11.19], [4.41, 3.85, 12.16], [0.8, 1.36, 12.16], [3.4, 1.34, 13.07], [1.81, 3.87, 13.07], [0.0, 0.0, 14.04], [2.6, 2.6, 14.04], [1.34, 1.81, 15.01], [3.87, 3.4, 15.01], [3.87, 0.8, 15.9], [1.34, 4.41, 15.9], [0.0, 2.6, 16.87], [2.6, 0.0, 16.87], [1.81, 1.26, 17.84], [3.4, 3.95, 17.84], [0.8, 3.95, 18.73], [4.41, 1.26, 18.73], [2.6, 2.6, 19.69], [0.0, 0.0, 19.69], [3.95, 4.41, 20.66], [1.26, 0.8, 20.66], [1.25, 3.4, 21.56], [3.96, 1.8, 21.56], [2.6, 0.01, 22.54], [0.0, 2.6, 22.53], [4.38, 3.86, 23.49], [0.85, 1.36, 23.49], [3.5, 1.37, 24.4], [1.78, 3.94, 24.39], [5.18, 10.4, 25.23], [2.72, 2.72, 25.31], [1.57, 1.96, 26.37], [3.88, 3.62, 26.3], [0.88, 9.27, 7.44], [4.33, 6.37, 7.44], [2.6, 7.81, 8.46], [5.21, 5.21, 8.41], [3.92, 9.53, 9.31], [1.28, 6.1, 9.32], [1.26, 8.66, 10.25], [3.96, 6.97, 10.25], [2.6, 5.21, 11.19], [5.21, 7.81, 11.19], [4.41, 9.06, 12.16], [0.8, 6.57, 12.16], [3.4, 6.55, 13.07], [1.81, 9.08, 13.07], [0.0, 5.21, 14.04], [2.6, 7.81, 14.04], [1.34, 7.01, 15.01], [3.87, 8.61, 15.01], [3.87, 6.01, 15.9], [1.34, 9.62, 15.9], [0.0, 7.81, 16.87], [2.6, 5.21, 16.87], [1.81, 6.47, 17.84], [3.4, 9.16, 17.84], [0.8, 9.16, 18.73], [4.41, 6.47, 18.73], [2.6, 7.81, 19.69], [0.0, 5.21, 19.69], [3.95, 9.62, 20.66], [1.26, 6.01, 20.66], [1.24, 8.63, 21.55], [3.97, 7.02, 21.55], [2.61, 5.22, 22.52], [5.21, 7.83, 22.52], [4.34, 9.08, 23.46], [0.85, 6.58, 23.46], [3.48, 6.52, 24.36], [1.69, 9.07, 24.36], [0.02, 5.25, 25.23], [2.54, 7.76, 25.27], [1.4, 6.86, 26.27], [3.67, 8.59, 26.29], [0.62, 0.89, 52.96], [4.32, 9.81, 53.08], [2.84, 4.87, 51.04], [4.71, 8.43, 51.44], [2.54, 0.11, 51.64], [4.57, 2.9, 51.82], [3.99, 6.58, 50.39], [1.23, 9.19, 50.25], [1.17, 3.77, 50.25], [3.75, 1.32, 50.1], [5.16, 0.05, 48.88], [2.5, 2.63, 48.78], [5.2, 5.18, 48.89], [2.57, 7.83, 48.81], [1.27, 1.26, 47.47], [3.75, 4.01, 47.47], [3.96, 9.19, 47.39], [1.18, 6.47, 47.37], [2.53, 5.25, 46.02], [5.14, 7.83, 46.02], [2.54, -0.0, 46.02], [5.14, 2.64, 46.02], [3.89, 6.48, 44.67], [1.14, 9.19, 44.65], [1.32, 3.98, 44.57], [3.78, 1.27, 44.55], [5.14, 0.05, 43.2], [2.53, 2.62, 43.2], [5.14, 5.21, 43.2], [2.53, 7.84, 43.2], [1.29, 1.27, 41.85], [3.74, 3.98, 41.83], [3.93, 9.19, 41.76], [1.18, 6.48, 41.73], [2.53, 5.25, 40.38], [5.14, 7.83, 40.38], [2.54, -0.0, 40.38], [5.14, 2.64, 40.39], [3.89, 6.48, 39.03], [1.14, 9.19, 39.01], [1.32, 3.98, 38.94], [3.78, 1.27, 38.91], [5.14, 0.05, 37.56], [2.53, 2.62, 37.56], [5.14, 5.21, 37.56], [2.53, 7.84, 37.57], [1.29, 1.27, 36.22], [3.74, 3.98, 36.19], [3.93, 9.19, 36.12], [1.18, 6.48, 36.09], [2.53, 5.25, 34.74], [5.14, 7.83, 34.75], [2.54, -0.0, 34.74], [5.14, 2.64, 34.75], [3.89, 6.46, 33.4], [1.09, 9.21, 33.37], [1.31, 4.01, 33.29], [3.8, 1.27, 33.29], [5.13, 0.1, 31.87], [2.58, 2.67, 31.98], [5.03, 5.12, 31.89], [2.47, 7.8, 31.99], [1.32, 1.38, 30.64], [3.92, 3.74, 30.46], [3.83, 9.17, 30.57], [1.06, 6.52, 30.4], [2.32, 4.92, 29.71], [0.25, 8.27, 29.36], [2.59, 0.14, 29.22], [0.57, 2.98, 28.84], [0.78, 9.75, 27.9], [4.46, 0.84, 27.92]], "largest_force_eV_per_A": 0.04}, "notes_on_the_results": {"known_limit": "Our DFT code often warns that a k-mesh, which is shifted off Γ, lacks the crystal's symmetry. For 107 bulk crystals with that warning, the HSE06 gaps were within 0.1 eV of VASP's. Its effect on the slabs is untested. ", "warnings": ["Cu₂ZnSnS₄'s bare levels, and so the dipole, are those of its partly filled plane, and may be far from a real surface's. So may the line-up, where the crystals hardly bond."]}, "run_times": ["structure search with the learned potential PET-MAD and D3 (156 atoms): 573 s on 16 vCPUs (AMD EPYC).", "r²SCAN+rVV10 potentials and edges of a bulk crystal in our DFT code, 2 runs (8 to 12 atoms): 6 to 14 s each on 16 vCPUs (AMD EPYC).", "HSE06 band edges of a bulk crystal in our DFT code, 2 runs (8 to 12 atoms): 10 to 19 s each on 16 vCPUs (AMD EPYC).", "r²SCAN+rVV10 relaxation of a slab in our DFT code, 5 runs (72 to 156 atoms): 71 to 847 s each on 16 vCPUs (AMD EPYC, Intel Xeon).", "r²SCAN+rVV10 single point of a slab in our DFT code, 5 runs (72 to 156 atoms): 21 to 199 s each on 16 vCPUs (AMD EPYC, Intel Xeon)."]}